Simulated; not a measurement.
{"material": "P-6m2 WN(0001) on Fddd Ag₂SO₄(001)", "family": "metals on semiconductors and insulators", "design": {"substrate": "Ag2SO4", "film": "WN", "fit": 1}, "method": "One abrupt interface between two stoichiometric slabs in vacuum, at 0 K, with the film strained to the substrate. Indices are on the axes of each space group's standard setting. Each crystal was relaxed beforehand in r²SCAN+rVV10 in VASP. The learned potential PET-MAD ranked its faces and endings, and with D3 chose the arrangement, and but for magnetic metals and some other magnets set the film's thinning and inner displacements and each slab's far face, which DFT holds as they are. r²SCAN+rVV10 in our DFT code (PAW, 480 eV, dipole correction) relaxed up to 6 Å on each side of the interface, and the same atoms of each slab alone, for up to three pairs of endings. The values are those of the pair with the highest work of separation less the cost of its two cuts, which is the potential's less what the bare slabs gain in DFT. Band edges are those of the unstrained bulk crystals in HSE06, plus any spin–orbit shift from r²SCAN in VASP, lined up by the atoms' potentials in each slab's middle, and followed to the interface along any field there.", "check_against_measurements": {"summary": "The barriers were compared with published measurements on 249 pairs, whatever face was measured and with a pair's two barriers related by its measured gap, and were 0.45 eV off for electrons and 0.53 for holes (root mean square), with the largest misses on wide gaps. Their differences between two substrates under one metal beat predicting none, though for electrons only narrowly without the gaps of over 5 eV, but those between two metals on one substrate didn't: they were 0.44 eV off against 0.38, though 70% of those measured at 0.2 eV or more had the right sign. The works were compared with those of 62 pairs, mostly from liquid drops on ceramics or glass and then raised by 28% (the median by which the solid metals' calculated surface energies exceed their liquids' measured surface tensions), and were 0.76 J/m² too high on average, most of all on nitrides, SiC and diamond, and their differences were worse than predicting none (1.04 against 0.54 J/m²). The dipole is unchecked. Where two metals' barriers were calculated to differ by 0.65 eV or more, the measured difference was typically a third of that, so a ranking of metals is the calculation's, and may not hold in real contacts. The 25 electron barriers that were calculated at 0.6 eV or less, with 1.5 eV or more for holes, were 0.5 eV too low on average. About a fifth of the library was added after this comparison: most of its magnets, ordered alloys and semimetals, every crystal of over 24 atoms, and those with Pr, Nd or a noble gas. Eleven electron barriers with those metals, seven of them Cr's, were then 0.77 eV off, or 0.43 without Cr on BN, which was 2.2 eV too low. Three more were stopped unfinished.", "properties": {"electron barrier": {"bar": "missed, with an error in a change of substrate of 0.63 eV, against a bar of 0.40 and 1.31 for predicting no change", "least_change_taken_as_resolved": "0.65 eV"}, "hole barrier": {"bar": "missed, with an error in a change of substrate of 0.80 eV, against a bar of 0.40 and 1.71 for predicting no change", "least_change_taken_as_resolved": "0.8 eV"}}, "failed": {"a barrier's change between two metals on one substrate": "an error of 0.44 eV, against a bar of 0.40 and 0.38 for predicting no change", "work of separation": "an error in a change of 1.04 J/m², against a bar of 0.45 and 0.54 for predicting no change"}}, "known_limit": "Against measurements of liquid metals on crystals with a gap, this method's works of separation did worse than predicting no change. They are those of ideal, clean faces, and can be many times the measured ones, above all on diamond, SiC and nitrides. Our DFT code often warns that a k-mesh, which is shifted off Γ, lacks the crystal's symmetry. For 107 bulk crystals with that warning, the HSE06 gaps were within 0.1 eV of VASP's. Its effect on the slabs is untested.", "warnings": ["Nothing tests how far the two crystals would react in time, or whether this interface could be grown. Other faces, endings or oxygen contents can give very different values."], "substrate": {"formula": "Ag2SO4", "space_group": "Fddd", "lattice_lengths_A": [5.774, 10.155, 12.617], "face": "(001)", "cells_in_the_ending": 1, "outer_planes_before_relaxing": "O₂, Ag₂S at 0.9 Å, O₂ at 1.7 Å", "on_the_relaxed_bare_face": "each element's outermost atom lies at a depth of 0.0 Å for O, 0.8 Å for S and 0.9 Å for Ag", "hse06_gap_eV": 3.16, "r2scan_rvv10_gap_without_spin_orbit_coupling_eV": 1.77, "spin_orbit_coupling_included": true, "bare_ionisation_energy_eV": 7.13, "bare_electron_affinity_eV": 3.97}, "film": {"formula": "WN", "space_group": "P-6m2", "lattice_lengths_A": [2.845, 2.845, 2.888], "face": "(0001)", "cells_in_the_ending": 1, "outer_planes_before_relaxing": "W, N at 1.4 Å, W at 2.9 Å", "on_the_relaxed_bare_face": "each element's outermost atom lies at a depth of 0.0 Å for W and 1.4 Å for N", "note": "The lattice lengths are the unstrained crystal's, and the bare levels the strained film's.", "bare_work_function_eV": 5.22}, "fit": "4 cells of WN(0001) on 1 of Ag₂SO₄(001), with [11-20] along [100], in 29.3 Å² and 74 atoms; the film is strained by +3.0% and +1.5% in the plane and −1.5% along its normal", "values": {"electron_barrier_eV": 1.29, "hole_barrier_eV": 1.88, "work_of_separation_J_per_m2": 2.26, "shortest_distance_across_A": 2.08, "interface_dipole_eV": -0.03}, "standard_errors": {}, "definitions": {"electron_barrier_eV": "The substrate's conduction edge less the Fermi level.", "hole_barrier_eV": "The Fermi level less the substrate's valence edge.", "work_of_separation_J_per_m2": "The energy to part the interface into two relaxed slabs, with the film still strained.", "shortest_distance_across_A": "The shortest distance between an atom of the substrate and one of the film.", "interface_dipole_eV": "How far joining raises the film's levels against the substrate's, from where a common vacuum level puts them."}, "search": ["the learned potential PET-MAD, with D3's dispersion, relaxed 32 placings of 2 pairs of endings, and has a work of separation of 1.77 J/m² for this one", "Ag₂SO₄ ends, before relaxing and in one cell of its face, in O₂, Ag₂S at 0.9 Å, O₂ at 1.7 Å", "WN ends, before relaxing and in one cell of its face, in W, N at 1.4 Å, W at 2.9 Å"], "other_endings": ["in the same DFT with WN ending in N, W at 1.4 Å, N at 2.9 Å, which ranks 1.76 J/m² behind: electron barrier 2.08 eV, hole barrier 1.08 eV, dipole +0.93 eV and work of separation 0.50 J/m², with a bare work function of 6.98 eV for WN and N–O nearest across (its joined cell's furthest atom, of Ag, moved 0.35 Å)"], "bonding": "shortest distance across 2.08 Å (W–O, the film's atom first); contacts within 1.17 times their covalent radii and 0.7 Å of both atoms' shortest: W–O 6.8 per nm² at 2.08–2.17 Å, W–Ag 13.6 per nm² at 2.68–3.04 Å", "structure": {"cell_A": [[5.774, 0.0, 0.0], [-2.887, 5.078, 0.0], [0.0, 0.0, 43.2]], "symbols": "O O Ag Ag S O O O O Ag Ag S O O O O Ag Ag S O O O O Ag Ag S O O O O Ag Ag S O O O O Ag Ag S O O N W N W N W N W N W N W N W N W N W N W N W N W N W N W N W N W", "substrate_atoms": 42, "positions_from_the_learned_potential_A": [[2.29, 1.65, 6.9], [0.59, 3.42, 6.91], [-1.37, 4.31, 7.83], [4.27, 0.81, 7.83], [1.44, 2.54, 7.74], [2.32, 3.41, 8.6], [0.58, 1.67, 8.61], [-0.85, 4.21, 10.2], [3.74, 0.87, 10.2], [2.84, 3.27, 10.97], [0.04, 1.81, 10.98], [2.89, 0.0, 11.05], [2.04, 0.87, 11.91], [0.84, 4.21, 11.91], [-0.6, 1.67, 13.35], [3.49, 3.41, 13.35], [1.44, 4.38, 14.21], [1.44, 0.7, 14.21], [4.33, 2.54, 14.21], [-0.6, 3.41, 15.06], [3.49, 1.67, 15.06], [2.04, 4.21, 16.5], [0.84, 0.87, 16.5], [-0.0, 3.24, 17.36], [2.89, 1.84, 17.36], [5.77, 0.0, 17.36], [4.93, 0.87, 18.22], [-2.04, 4.21, 18.22], [2.14, 1.56, 19.89], [0.68, 3.49, 19.91], [-1.62, 4.24, 20.48], [4.41, 0.77, 20.46], [1.41, 2.51, 20.78], [2.36, 3.23, 21.67], [0.44, 1.77, 21.63], [-1.06, 4.41, 22.78], [3.88, 0.66, 22.75], [3.27, 3.3, 24.31], [-0.25, 1.28, 24.29], [2.79, 0.11, 23.55], [2.09, 1.26, 24.23], [0.48, 4.31, 24.62], [1.78, 3.8, 36.3], [0.34, 4.66, 35.2], [1.78, 3.83, 33.65], [0.33, 4.68, 32.31], [1.78, 3.83, 30.93], [0.34, 4.68, 29.51], [1.76, 3.85, 28.2], [0.38, 4.51, 26.67], [-1.1, 3.8, 36.3], [-2.55, 4.66, 35.2], [-1.11, 3.83, 33.65], [-2.55, 4.68, 32.31], [-1.12, 3.82, 30.92], [-2.56, 4.68, 29.48], [-1.07, 3.78, 28.15], [-2.51, 4.58, 26.75], [3.23, 1.26, 36.3], [1.78, 2.12, 35.2], [3.22, 1.29, 33.65], [1.78, 2.15, 32.31], [3.22, 1.3, 30.9], [1.78, 2.14, 29.43], [3.17, 1.22, 28.09], [1.81, 1.66, 26.45], [0.34, 1.26, 36.3], [-1.11, 2.12, 35.2], [0.33, 1.29, 33.65], [-1.11, 2.15, 32.31], [0.33, 1.29, 30.9], [-1.11, 2.1, 29.46], [0.38, 1.26, 28.11], [-1.14, 2.13, 26.75]], "relaxed_positions_A": [[2.29, 1.65, 6.9], [0.59, 3.42, 6.91], [-1.37, 4.31, 7.83], [4.27, 0.81, 7.83], [1.44, 2.54, 7.74], [2.32, 3.41, 8.6], [0.58, 1.67, 8.61], [-0.85, 4.21, 10.2], [3.74, 0.87, 10.2], [2.84, 3.27, 10.97], [0.04, 1.81, 10.98], [2.89, 0.0, 11.05], [2.04, 0.87, 11.91], [0.84, 4.21, 11.91], [-0.6, 1.67, 13.35], [3.49, 3.41, 13.35], [1.44, 4.38, 14.21], [1.44, 0.7, 14.21], [4.33, 2.54, 14.21], [-0.6, 3.41, 15.06], [3.49, 1.67, 15.06], [2.04, 4.21, 16.5], [0.84, 0.87, 16.5], [0.0, 3.24, 17.36], [2.89, 1.84, 17.36], [5.77, 0.0, 17.36], [4.93, 0.87, 18.22], [-2.04, 4.21, 18.22], [2.16, 1.59, 19.77], [0.68, 3.51, 19.77], [-1.56, 4.28, 20.47], [4.38, 0.75, 20.46], [1.41, 2.54, 20.65], [2.35, 3.27, 21.53], [0.45, 1.79, 21.5], [-1.12, 4.47, 22.78], [3.84, 0.7, 22.75], [3.29, 3.32, 24.37], [-0.29, 1.21, 24.39], [2.76, 0.13, 23.55], [2.08, 1.28, 24.27], [0.46, 4.29, 24.58], [1.79, 3.78, 36.3], [0.35, 4.64, 35.21], [1.79, 3.81, 33.65], [0.34, 4.66, 32.32], [1.79, 3.82, 30.94], [0.34, 4.69, 29.52], [1.75, 3.86, 28.24], [0.43, 4.42, 26.65], [-1.09, 3.78, 36.3], [-2.54, 4.64, 35.21], [-1.1, 3.81, 33.65], [-2.54, 4.66, 32.32], [-1.11, 3.8, 30.9], [-2.54, 4.67, 29.49], [-1.03, 3.78, 28.12], [-2.53, 4.52, 26.78], [3.24, 1.24, 36.3], [1.79, 2.1, 35.21], [3.23, 1.27, 33.65], [1.79, 2.12, 32.32], [3.23, 1.3, 30.9], [1.78, 2.13, 29.44], [3.16, 1.22, 28.06], [1.84, 1.63, 26.41], [0.35, 1.24, 36.3], [-1.09, 2.1, 35.21], [0.35, 1.27, 33.65], [-1.1, 2.12, 32.32], [0.34, 1.28, 30.9], [-1.09, 2.07, 29.47], [0.4, 1.25, 28.06], [-1.15, 2.14, 26.75]], "largest_force_eV_per_A": 0.068}, "notes_on_the_results": {"warnings": ["Alone, the slab of Ag₂SO₄ carries a field, by which its bare levels were moved 0.13 eV."]}, "run_times": ["structure search with the learned potential PET-MAD and D3 (74 atoms): 192 s on 16 vCPUs (AMD EPYC).", "r²SCAN+rVV10 potentials and edges of a bulk crystal in our DFT code (14 atoms): 7 s on 16 vCPUs (AMD EPYC).", "HSE06 band edges of a bulk crystal in our DFT code (14 atoms): 24 s on 16 vCPUs (AMD EPYC).", "r²SCAN+rVV10 relaxation of a slab in our DFT code, 5 runs (32 to 74 atoms): 40 to 193 s each on 16 vCPUs (AMD EPYC, Intel Xeon).", "r²SCAN+rVV10 single point of a slab in our DFT code, 5 runs (32 to 74 atoms): 24 to 110 s each on 16 vCPUs (AMD EPYC, Intel Xeon)."]}